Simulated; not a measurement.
{"formula": "Ba2VN3", "space_group": "Cmce", "property": "effective masses", "method": {"name": "r²SCAN without spin–orbit coupling or phonons, as the bare bands' conductivity masses, averaged over each edge's carriers at 300 K", "program": "The DFT code and BoltzTraP2 26.3.1", "known_error": "In our tests against HSE06 with spin–orbit coupling, r²SCAN's mean masses were 8% off for the electrons of 12 semiconductors and 13% off for the holes of nine, which were mostly too light."}, "notes": ["A carrier's mass is the harmonic mean over directions.", "The distance to the next band is the least at one k-point, among the states within 0.1 eV of the edge.", "The remaining notes are on the crystal's structure and ground state.", "The gap in r²SCAN is typically 20 to 30% too narrow, by our tests."], "caution": "The crystal's structure or ground state is in some doubt; see the notes after the results.", "values": {"electron_mass_mₑ": 0.77, "electron_masses_by_direction_mₑ": {"along a": 0.34, "along c": 1.7, "along b": 2.8}, "electron_density_of_states_mass_mₑ": 1.1, "effective_density_of_conduction_states_at_300_K_per_cm3": 2.7e+19, "conduction_bottom_at": "Γ", "distance_to_the_next_conduction_band_eV": 0.05, "hole_mass_mₑ": 1.8, "hole_masses_by_direction_mₑ": {"along a": 1.4, "along c": 2.1, "along b": 2.2}, "hole_density_of_states_mass_mₑ": 1.7, "effective_density_of_valence_states_at_300_K_per_cm3": 5.7e+19, "valence_top_at": "Γ", "distance_to_the_next_valence_band_eV": 0.07}, "structure": {"cell": {"a": 5.885, "b": 11.576, "c": 12.997}, "sites": [["Ba", "8f", 0, 0.0557, 0.1457], ["Ba", "8f", 0, 0.1411, 0.5775], ["V", "8f", 0, 0.245, 0.3321], ["N", "8e", 0.25, 0.277, 0.25], ["N", "8f", 0, 0.0961, 0.3658], ["N", "8f", 0, 0.1665, 0.9426]], "relaxed_in": "r²SCAN", "starting_structure": "a guess, made by putting other elements into a known structure and scaling its cell"}, "ground_state": {"method": "r²SCAN", "program": "dft", "energy_above_hull_meV_per_atom": 0, "magnetic_order": "none"}, "notes_on_the_results": {"notes": ["The remaining notes are on the crystal's structure and ground state.", "The crystal's relaxation began in space group C2/c with 24 atoms in the primitive cell, and ended within 0.03 Å of the higher symmetry of space group Cmce.", "Learned potentials relaxed some other structures of this formula and put them higher, and DFT didn't calculate them, so one may still be lower."]}, "run_times": {"this_property": ["r²SCAN single point with band energies, 6 runs (24 atoms, 24 k-points): from 10 s (bands at 26 k-points) to 33 s (bands at 320 k-points) on 16 vCPUs (AMD EPYC), summing to 2.4 min.", "BoltzTraP2, band interpolation and Boltzmann transport (24 atoms, 10 bands, 583 irreducible k-points): 30 s on 4 vCPUs (AMD EPYC).", "Together these used 40 vCPU-minutes."]}}